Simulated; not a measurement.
{"formula": "NaV2SbO8", "space_group": "C2/m", "property": "Bader charges", "method": {"name": "r²SCAN, with Bader's analysis of the density", "program": "our DFT code", "known_error": "In our tests on over 100 crystals, our DFT code's and VASP's mean charges of an element differed by 0.01 e in the median, and by about 0.3 e at most, in perchlorates, where our DFT code's match a calculation with all the electrons."}, "notes": ["Sites are numbered by element in the order of the structure's list, and are given only where an element's atoms differ by 0.05 e or more.", "A Bader charge is not an oxidation state: in a salt it's usually smaller, and in an alloy it also counts how the atoms share the space.", "Our own script averages the atoms' charges, and gives any maximum of the density on a bond between two like atoms of a non-metal or metalloid to those atoms.", "The values leave out spin–orbit coupling.", "The remaining notes are on the crystal's structure and ground state.", "In a chromate or an alkali metal's vanadate, the gap in r²SCAN can be too wide, as four were by 15 to 23% in our tests."], "structure": {"cell": {"a": 8.608, "b": 5.671, "c": 6.893, "beta": 90.65}, "sites": [["Na", "2a", 0, 0, 0], ["V", "4i", 0.3602, 0, 0.2736], ["Sb", "2c", 0, 0, 0.5], ["O", "4i", 0.226, 0, 0.4564], ["O", "4i", 0.2772, 0, 0.0648], ["O", "8j", 0.026, 0.2397, 0.7056]], "relaxed_in": "r²SCAN", "starting_structure": "a guess, made by putting other elements into another crystal's structure, and relaxing or resizing it with learned potentials"}, "values": {"mean_charges_e": {"Na": 0.91, "V": 2.28, "Sb": 3.16, "O": -1.08}, "charges_of_unlike_sites_e": {"O1": -1.1, "O2": -0.85, "O3": -1.18}, "mean_basin_volumes_Å3": {"Na": 8.8, "V": 7.7, "Sb": 8.7, "O": 16.8}}, "ground_state": {"method": "r²SCAN", "program": "our DFT code", "energy_above_hull_meV_per_atom": 0, "magnetic_order": "none"}, "run_times": {"this_property": ["Our DFT code, r²SCAN single point with Bader charges (12 atoms, 245 k-points): 24 s on 4 vCPUs (AMD EPYC)."]}}